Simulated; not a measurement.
{"formula": "Fr2KGdBr6", "space_group": "Fm-3m", "property": "magnetic ground state among collinear orders", "method": {"name": "r²SCAN+rVV10", "program": "our DFT code", "known_error": "On compounds whose moments are Gd's in our tests, it told rightly whether a magnet has a net moment or is an antiferromagnet in 74 of 88, and gave a net moment to 14 of the 68 antiferromagnets."}, "notes": ["The moments are spins alone, and a site's is that within a sphere whose radius is about 0.4 of its atom's shortest bond.", "The values with spin–orbit coupling rest on a further run, with no atom moved and the spins started along c. All the others leave it out.", "Nearly all the compounds of Fr from which the hull is built are copies of like elements' compounds, so a missing competing phase is likelier than usual.", "The gap of a halide in r²SCAN+rVV10 is typically 25 to 35% too narrow, by our tests.", "With spin–orbit coupling a gap in r²SCAN+rVV10 is usually too narrow, so it needn't be nearer the real one than the gap without."], "caution": "Some of these results are doubtful; see the notes after them.", "values": {"magnetic_order": "ferromagnetic", "kind_of_order_is_decided_in_this_method": false, "net_moment_μB_per_formula_unit": 7.0, "magnetisation_T": 0.2, "site_moments_μB": {"Gd": 6.96}, "with_spin_orbit": {"sizes_of_spin_moments_μB": {"Gd": 6.93}, "net_spin_moment_μB_per_formula_unit": 6.97}, "without_it_on_the_same_k_points": {"sizes_of_spin_moments_μB": {"Gd": 6.96}, "net_spin_moment_μB_per_formula_unit": 7.0}, "list_of_orders": [{"order": "spins opposed in 2/3 of the Gd–Gd pairs at 8.28 Å", "energy_meV_per_magnetic_atom": -0.1}, {"order": "spins opposed in half of the Gd–Gd pairs at 8.28 Å", "energy_meV_per_magnetic_atom": 0.0}, {"order": "parallel spins", "energy_meV_per_magnetic_atom": 0}]}, "structure": {"cell": {"a": 11.715}, "sites": [["Fr", "8c", 0.25, 0.25, 0.25], ["K", "4a", 0, 0, 0], ["Gd", "4b", 0.5, 0.5, 0.5], ["Br", "24e", 0.2615, 0, 0]], "relaxed_in": "r²SCAN+rVV10", "starting_structure": "a guess, made by putting other elements into another crystal's structure, with its cell estimated from like compounds, by learned potentials and a fit to DFT's volumes"}, "ground_state": {"method": "r²SCAN+rVV10", "program": "our DFT code", "energy_above_hull_meV_per_atom": 9}, "repeats": [{"of": "relaxation and ground state", "report": ["VASP relaxed Fr₂KGdBr₆ again in r²SCAN+rVV10, from our DFT code's structure but with its own starting spins, with VASP's own PAW files and energies of the elements. Our DFT code's values are in brackets.", "It has space group Fm-3m, with a = 11.719 Å (11.715 Å).", "Formation energy: −2.084 eV per atom (−2.082).", "Volume: 40.24 Å³ per atom (40.19).", "Gap: 3.57 eV (3.76).", "Net moment: 7.00 μB per formula unit (7.00).", "Largest site moment: 6.96 μB (6.96).", "Magnetism: undecided, since the lowest states are too close to rank with confidence. One has opposed spins and no net moment, and the results here are for another, which is ferromagnetic, with a net moment of 7.00 μB per formula unit (μ₀M = 0.203 T). The moments within atomic spheres, whose radii are about 0.4 of each atom's shortest bond and so grow with it, are Gd 6.96 μB. The spins lie 8.3 Å or more apart and hardly couple, so they would be paramagnetic at all but the lowest temperatures.", "No state is clearly lower than this one, of those found from three collinear starts. On the structure relaxed from parallel spins, rougher runs with fewer k-points give the states these energies in meV per Gd, by the share of Gd–Gd pairs that are opposed: 2/3 at 8.29 Å, −0.4; half at 8.29 Å, −0.2; parallel, 0. With each relaxed and with the full k-points, the best other state lies 0.2 meV per Gd lower. That is within these runs' error, and here parallel spins are shown."], "run_times": {"this_calculation": ["VASP, r²SCAN+rVV10 single point, 5 runs (spin-polarised, light settings): from 3.4 min (10 atoms, 16 k-points) to 15 min (20 atoms, 16 k-points) on 4 vCPUs, summing to 37 min.", "The learned potential PET-OMat, finite-difference Hessian to precondition DFT's relaxation, 3 runs: from 7 s (10 atoms) to 7 s (20 atoms) on 4 vCPUs, summing to 21 s.", "VASP, r²SCAN+rVV10 relaxation, 3 runs (spin-polarised, 3 steps): from 4.6 min (10 atoms, 16 k-points) to 68 min (20 atoms, 32 k-points) on 16 vCPUs (AMD EPYC), summing to 83 min.", "VASP, r²SCAN+rVV10 single point with band energies (10 atoms, 4×4×4 k-mesh, bands at 24 k-points, spin-polarised): 7.1 min on 16 vCPUs (AMD EPYC).", "Together these used 26 vCPU-hours."]}}], "notes_on_the_results": {"notes": ["By their coarse meshes of k-points, the list's energies can be several meV off.", "The magnetic order is undecided, since the lowest states are too close to rank with confidence. One of them has opposed spins and no net moment, and the values are for another. The spins lie 8.3 Å or more apart and hardly couple, so they would be paramagnetic at all but the lowest temperatures.", "This is the lowest state found from three collinear starts. The list's distances and energies, per Gd, are from rougher runs with fewer k-points, on the structure relaxed from parallel spins. With the full k-points, and relaxed only where that promised a gain, the best other state lies within 0.1 meV per Gd of it."]}}